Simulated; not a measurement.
{"formula": "In12Ga4Rh2O15", "space_group": "Pmn2_1", "property": "Bader charges", "method": {"name": "r²SCAN, with Bader's analysis of the density", "program": "our DFT code", "known_error": "In our tests on over 100 crystals, our DFT code's and VASP's mean charges of an element differed by 0.01 e in the median, and by about 0.3 e at most, in perchlorates, where our DFT code's match a calculation with all the electrons."}, "notes": ["Sites are numbered by element in the order of the structure's list, and are given only where an element's atoms differ by 0.05 e or more.", "A Bader charge is not an oxidation state: in a salt it's usually smaller, and in an alloy it also counts how the atoms share the space.", "Our own script averages the atoms' charges, and gives any maximum of the density on a bond between two like atoms of a non-metal or metalloid to those atoms.", "The remaining notes are on the crystal's structure and ground state.", "The gap of an oxide of Zn, Cd, In or tetravalent Sn in r²SCAN is often half the real one."], "structure": {"cell": {"a": 7.455, "b": 6.765, "c": 19.618}, "sites": [["In", "2a", 0, 0.0064, 0], ["In", "2a", 0, 0.2915, 0.2355], ["In", "2a", 0, 0.4789, 0.4837], ["In", "2a", 0, 0.8023, 0.252], ["In", "4b", 0.2293, 0.2246, 0.6209], ["In", "4b", 0.2352, 0.277, 0.8733], ["In", "4b", 0.2421, 0.7678, 0.865], ["In", "4b", 0.2504, 0.269, 0.1068], ["Ga", "2a", 0, 0.034, 0.7639], ["Ga", "2a", 0, 0.5155, 0.7371], ["Ga", "2a", 0, 0.5244, 0.9922], ["Ga", "2a", 0, 0.9866, 0.4912], ["Rh", "2a", 0, 0.0186, 0.1344], ["Rh", "2a", 0, 0.4896, 0.3498], ["O", "2a", 0, 0.0886, 0.6734], ["O", "2a", 0, 0.2137, 0.546], ["O", "2a", 0, 0.2891, 0.941], ["O", "2a", 0, 0.3184, 0.8014], ["O", "2a", 0, 0.7427, 0.933], ["O", "2a", 0, 0.7452, 0.7882], ["O", "2a", 0, 0.7588, 0.5487], ["O", "4b", 0.1908, 0.4998, 0.6768], ["O", "4b", 0.214, 0.522, 0.039], ["O", "4b", 0.2161, 0.9847, 0.4452], ["O", "4b", 0.2344, 0.0306, 0.8042]], "relaxed_in": "r²SCAN", "starting_structure": "a guess, made by putting other elements into another crystal's structure, and relaxing or resizing it with learned potentials"}, "values": {"mean_charges_e": {"In": 1.19, "Ga": 1.91, "Rh": -1.05, "O": -1.32}, "charges_of_unlike_sites_e": {"In1": 1.26, "In2": 0.64, "In3": 1.26, "In4": 0.78, "In5": 1.35, "In6": 1.32, "In7": 1.28, "In8": 1.23, "Ga1": 1.94, "Ga2": 1.92, "Ga3": 1.89, "Ga4": 1.88}, "mean_basin_volumes_Å3": {"In": 17.6, "Ga": 8.7, "Rh": 22.1, "O": 13.7}}, "ground_state": {"method": "r²SCAN", "program": "our DFT code", "energy_above_hull_meV_per_atom": 0, "magnetic_order": "none"}, "run_times": {"this_property": ["Our DFT code, r²SCAN single point with Bader charges (66 atoms, 36 k-points): 2.9 min on 16 vCPUs (Intel Xeon)."]}}